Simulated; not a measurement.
{"series": "Wet etching by H₂O₂ with H₃O⁺, as an oxidant, with 3 further water molecules: Si–SiH₃, with OH or SiH₃ on the centre", "what_changes": "the number of SiH₃ groups on the centre", "about": "These values are gathered from the members' own records, and the series may have further members that aren't given here. A pair of members is compared in the methods that have both. The methods disagree on it if two put it in opposite orders, each by more than any stated margin, and it's otherwise too close to tell if one is within that margin. Signs are counted likewise. A percentage is null where the mean size is within the margin. Agreement between methods doesn't show that they're right.", "quantities": [{"quantity": "the free-energy barrier at 25 °C, in kJ/mol, as the largest rise from the separate reactants, their complex or an intermediate", "methods_and_checks": ["Each cluster is a free molecule, whose name gives the bond that breaks after a dash, or as atoms 1 and 2 of its SMILES, and one step's rate isn't a film's etch rate. The functionals' values are def2-TZVPD single points by PySCF 2.15.1, in SMD water unless another continuum is named, on B3LYP-D4's structures, which a learned potential proposed, and with B3LYP-D4's vibrations. Any CCSD(T) is Psi4 1.11's DLPNO, with MP2's correction to the basis limit and ωB97M-V's solvation. The separate reactants are the cluster alone, and the etchant with its waters, each at 1 mol/L but for water, which is pure. Every method's barrier is along the path whose top is the lowest found by ωB97M-V, though it may start from a minimum beside that path, and every method's highest free energy is on that same path, which needn't be the lowest by the other methods. These calculations missed their check against measurements. ωB97M-V's barriers are 13 kJ/mol (17%) off on average for molecules in water, and order 49 of 53 clearly different pairs rightly, but its differences are about as far off as the measured ones are large. Against films' etch rates it's 27 kJ/mol (30%) off for Si, Ge and their compounds, and 44 (54%) too low for metals' oxides. It orders only 24 of 35 clear pairs of films rightly, and wrongly makes nitride faster than silica in dilute HF, and Ge slower than Si in H₂O₂.", "In our oxidations by peroxides, ωB97M-V is on average 14 kJ/mol (about 12% of the barrier) above CCSD(T) at 100 highest saddles whose O–O is over 1.7 Å, by up to 49, but on average level with it at 292 shorter ones. So a barrier with a long O–O is probably too high, and its choice between two mechanisms with unlike O–O lengths is unreliable.", "The products' complex is the lowest oxidised form that was found, which may lie further steps beyond the last saddle.", "The etchant's parts start together, and the cost of bringing them together from a dilute bath is left out."], "members": [{"member": "Si(OH)₃–SiH₃", "note": "Oxidation in several steps. Its zero leaves out the coming together of H₂O₂ and H₃O⁺ from a dilute bath, whose free energy is +17 kJ/mol by ωB97M-V at 1 mol/L, from three waters round each.", "ωB97M-V": 99.9, "PBE0-D3(BJ)": 83.9, "r²SCAN-D4": 65.4, "LC-ωPBE-D3(BJ)": 115.9, "ωB97M-V in C-PCM": 99.7}, {"member": "Si(SiH₃)(OH)₂–SiH₃", "note": "Oxidation in several steps. Its zero leaves out the coming together of H₂O₂ and H₃O⁺ from a dilute bath, whose free energy is +17 kJ/mol by ωB97M-V at 1 mol/L, from three waters round each.", "ωB97M-V": 97.4, "PBE0-D3(BJ)": 84.7, "r²SCAN-D4": 55.2, "LC-ωPBE-D3(BJ)": 115.3, "ωB97M-V in C-PCM": 97.8}, {"member": "Si(SiH₃)₂(OH)–SiH₃", "note": "Oxidation in one step. Its zero leaves out the coming together of H₂O₂ and H₃O⁺ from a dilute bath, whose free energy is +17 kJ/mol by ωB97M-V at 1 mol/L, from three waters round each.", "ωB97M-V": 125.3, "PBE0-D3(BJ)": 108.3, "r²SCAN-D4": 71.1, "LC-ωPBE-D3(BJ)": 148.2, "ωB97M-V in C-PCM": 120.2}], "agreement": {"margin": 4.0, "all methods": {"on_each_member's_sign": {"agree": 3, "disagree": 0}, "on_each_pair's_order": {"agree": 2, "disagree": 0, "too_close_to_tell": 1}}, "PBE0-D3(BJ) against ωB97M-V": {"on_each_member's_sign": {"agree": 3, "disagree": 0}, "on_each_pair's_order": {"agree": 2, "disagree": 0, "too_close_to_tell": 1}, "mean_difference": -15.2, "mean_absolute_difference_as_percent_of_the_mean_size": 14.2, "mean_absolute_difference_in_changes_between_members_as_percent_of_their_mean_size": 15.4}, "r²SCAN-D4 against ωB97M-V": {"on_each_member's_sign": {"agree": 3, "disagree": 0}, "on_each_pair's_order": {"agree": 2, "disagree": 0, "too_close_to_tell": 1}, "mean_difference": -43.6, "mean_absolute_difference_as_percent_of_the_mean_size": 40.6, "mean_absolute_difference_in_changes_between_members_as_percent_of_their_mean_size": 70.6}, "LC-ωPBE-D3(BJ) against ωB97M-V": {"on_each_member's_sign": {"agree": 3, "disagree": 0}, "on_each_pair's_order": {"agree": 2, "disagree": 0, "too_close_to_tell": 1}, "mean_difference": 18.9, "mean_absolute_difference_as_percent_of_the_mean_size": 17.6, "mean_absolute_difference_in_changes_between_members_as_percent_of_their_mean_size": 24.7}, "ωB97M-V in C-PCM against ωB97M-V": {"on_each_member's_sign": {"agree": 3, "disagree": 0}, "on_each_pair's_order": {"agree": 2, "disagree": 0, "too_close_to_tell": 1}, "mean_difference": -1.63, "mean_absolute_difference_as_percent_of_the_mean_size": 1.8, "mean_absolute_difference_in_changes_between_members_as_percent_of_their_mean_size": 19.7}}}, {"quantity": "the path's highest free energy above the separate reactants at 25 °C, in kJ/mol", "methods_and_checks": ["Each cluster is a free molecule, whose name gives the bond that breaks after a dash, or as atoms 1 and 2 of its SMILES, and one step's rate isn't a film's etch rate. The functionals' values are def2-TZVPD single points by PySCF 2.15.1, in SMD water unless another continuum is named, on B3LYP-D4's structures, which a learned potential proposed, and with B3LYP-D4's vibrations. Any CCSD(T) is Psi4 1.11's DLPNO, with MP2's correction to the basis limit and ωB97M-V's solvation. The separate reactants are the cluster alone, and the etchant with its waters, each at 1 mol/L but for water, which is pure. Every method's barrier is along the path whose top is the lowest found by ωB97M-V, though it may start from a minimum beside that path, and every method's highest free energy is on that same path, which needn't be the lowest by the other methods. These calculations missed their check against measurements. ωB97M-V's barriers are 13 kJ/mol (17%) off on average for molecules in water, and order 49 of 53 clearly different pairs rightly, but its differences are about as far off as the measured ones are large. Against films' etch rates it's 27 kJ/mol (30%) off for Si, Ge and their compounds, and 44 (54%) too low for metals' oxides. It orders only 24 of 35 clear pairs of films rightly, and wrongly makes nitride faster than silica in dilute HF, and Ge slower than Si in H₂O₂.", "In our oxidations by peroxides, ωB97M-V is on average 14 kJ/mol (about 12% of the barrier) above CCSD(T) at 100 highest saddles whose O–O is over 1.7 Å, by up to 49, but on average level with it at 292 shorter ones. So a barrier with a long O–O is probably too high, and its choice between two mechanisms with unlike O–O lengths is unreliable.", "The products' complex is the lowest oxidised form that was found, which may lie further steps beyond the last saddle.", "The etchant's parts start together, and the cost of bringing them together from a dilute bath is left out."], "members": [{"member": "Si(OH)₃–SiH₃", "ωB97M-V": 99.9, "PBE0-D3(BJ)": 83.9, "r²SCAN-D4": 65.4, "LC-ωPBE-D3(BJ)": 115.9, "ωB97M-V in C-PCM": 99.7}, {"member": "Si(SiH₃)(OH)₂–SiH₃", "ωB97M-V": 97.4, "PBE0-D3(BJ)": 84.7, "r²SCAN-D4": 55.2, "LC-ωPBE-D3(BJ)": 115.3, "ωB97M-V in C-PCM": 97.8}, {"member": "Si(SiH₃)₂(OH)–SiH₃", "ωB97M-V": 125.3, "PBE0-D3(BJ)": 108.3, "r²SCAN-D4": 71.1, "LC-ωPBE-D3(BJ)": 148.2, "ωB97M-V in C-PCM": 120.2}], "agreement": {"margin": 4.0, "all methods": {"on_each_member's_sign": {"agree": 3, "disagree": 0}, "on_each_pair's_order": {"agree": 2, "disagree": 0, "too_close_to_tell": 1}}, "PBE0-D3(BJ) against ωB97M-V": {"on_each_member's_sign": {"agree": 3, "disagree": 0}, "on_each_pair's_order": {"agree": 2, "disagree": 0, "too_close_to_tell": 1}, "mean_difference": -15.2, "mean_absolute_difference_as_percent_of_the_mean_size": 14.2, "mean_absolute_difference_in_changes_between_members_as_percent_of_their_mean_size": 15.4}, "r²SCAN-D4 against ωB97M-V": {"on_each_member's_sign": {"agree": 3, "disagree": 0}, "on_each_pair's_order": {"agree": 2, "disagree": 0, "too_close_to_tell": 1}, "mean_difference": -43.6, "mean_absolute_difference_as_percent_of_the_mean_size": 40.6, "mean_absolute_difference_in_changes_between_members_as_percent_of_their_mean_size": 70.6}, "LC-ωPBE-D3(BJ) against ωB97M-V": {"on_each_member's_sign": {"agree": 3, "disagree": 0}, "on_each_pair's_order": {"agree": 2, "disagree": 0, "too_close_to_tell": 1}, "mean_difference": 18.9, "mean_absolute_difference_as_percent_of_the_mean_size": 17.6, "mean_absolute_difference_in_changes_between_members_as_percent_of_their_mean_size": 24.7}, "ωB97M-V in C-PCM against ωB97M-V": {"on_each_member's_sign": {"agree": 3, "disagree": 0}, "on_each_pair's_order": {"agree": 2, "disagree": 0, "too_close_to_tell": 1}, "mean_difference": -1.63, "mean_absolute_difference_as_percent_of_the_mean_size": 1.8, "mean_absolute_difference_in_changes_between_members_as_percent_of_their_mean_size": 19.7}}}]}